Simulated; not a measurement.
{"material": "P4/mbm Mo₃B₂(201) on Ia-3d Y₃Al₅O₁₂(110)", "family": "metals on semiconductors and insulators", "design": {"substrate": "Y3Al5O12", "film": "Mo3B2", "fit": 1}, "method": "One abrupt interface between two stoichiometric slabs in vacuum, at 0 K, with the film strained to the substrate. Indices are on the axes of each space group's standard setting. Each crystal was relaxed beforehand in r²SCAN+rVV10 in VASP. The learned potential PET-MAD ranked its faces and endings, and with D3 chose the arrangement, and but for magnetic metals and some other magnets set the film's thinning and inner displacements and each slab's far face, which DFT holds as they are. r²SCAN+rVV10 in our DFT code (PAW, 480 eV, dipole correction) relaxed up to 6 Å on each side of the interface, and the same atoms of each slab alone, for up to three pairs of endings. The values are those of the pair with the highest work of separation less the cost of its two cuts, which is the potential's less what the bare slabs gain in DFT. That pair's bare substrate is then looked up in a table, made once beforehand, of the slabs that this library's calculations relaxed for the same cut of that face. The lowest in the same cell and on the same k-mesh is taken, unless one on another mesh, or in a smaller cell that tiles this one, is clearly lower. Any with more paired anions is passed over. The table's slab is run as it stands, in this cell and on this k-mesh, and here it's 0.26 J/m² lower than the search's own. So the work of separation, the substrate's bare levels and the dipole are that slab's. The bare film is the search's own, and may not be its lowest. The field that carries the joined cell's band edges to the interface is still fitted with the search's own slab. Band edges are those of the unstrained bulk crystals in HSE06, plus any spin–orbit shift, lined up by the atoms' potentials in each slab's middle, and followed to the interface along any field there. The spin–orbit shifts of Y₃Al₅O₁₂ are from r²SCAN in VASP.", "check_against_measurements": {"summary": "The barriers were compared with published measurements on 249 pairs, whatever face was measured and with a pair's two barriers related by its measured gap, and were 0.45 eV off for electrons and 0.53 for holes (root mean square), with the largest misses on wide gaps. Their differences between two substrates under one metal beat predicting none, though for electrons only narrowly without the gaps of over 5 eV, but those between two metals on one substrate didn't: they were 0.44 eV off against 0.38, though 70% of those measured at 0.2 eV or more had the right sign. The works were compared with those of 62 pairs, mostly from liquid drops on ceramics or glass and then raised by 28% (the median by which the solid metals' calculated surface energies exceed their liquids' measured surface tensions), and were 0.76 J/m² too high on average, most of all on nitrides, SiC and diamond, and their differences were worse than predicting none (1.04 against 0.54 J/m²). The dipole is unchecked. Where two metals' barriers were calculated to differ by 0.65 eV or more, the measured difference was typically a third of that, so a ranking of metals is the calculation's, and may not hold in real contacts. The 25 electron barriers that were calculated at 0.6 eV or less, with 1.5 eV or more for holes, were 0.5 eV too low on average. About a fifth of the library was added after this comparison: most of its magnets, ordered alloys and semimetals, every crystal of over 24 atoms, and those with Pr, Nd or a noble gas. Eleven electron barriers with those metals, seven of them Cr's, were then 0.77 eV off, or 0.43 without Cr on BN, which was 2.2 eV too low. Three more were stopped unfinished.", "properties": {"electron barrier": {"bar": "missed, with an error in a change of substrate of 0.63 eV, against a bar of 0.40 and 1.31 for predicting no change", "least_change_taken_as_resolved": "0.65 eV"}, "hole barrier": {"bar": "missed, with an error in a change of substrate of 0.80 eV, against a bar of 0.40 and 1.71 for predicting no change", "least_change_taken_as_resolved": "0.8 eV"}}, "failed": {"a barrier's change between two metals on one substrate": "an error of 0.44 eV, against a bar of 0.40 and 0.38 for predicting no change", "work of separation": "an error in a change of 1.04 J/m², against a bar of 0.45 and 0.54 for predicting no change"}}, "known_limit": "Against measurements of liquid metals on crystals with a gap, this method's works of separation did worse than predicting no change. They are those of ideal, clean faces, and can be many times the measured ones, above all on diamond, SiC and nitrides.", "warnings": ["Only those faces of Y₃Al₅O₁₂ that have small cells were tried, so it may have one of lower energy.", "Nothing tests how far the two crystals would react in time, or whether this interface could be grown. Other faces, endings or oxygen contents can give very different values."], "caution": "Some of these results are doubtful; see the notes after them.", "substrate": {"formula": "Y3Al5O12", "space_group": "Ia-3d", "lattice_lengths_A": [11.98, 11.98, 11.98], "face": "(110)", "cells_in_the_ending": 1, "outer_planes_before_relaxing": "O, YAl at 0.4 Å, O₃ at 1.0 Å, Y₂Al₂O₄ at 1.6 Å (the cut goes through a plane of O₄, and leaves it partly filled, with O)", "on_the_relaxed_bare_face": "each element's outermost atom lies at a depth of 0.0 Å for O, 0.6 Å for Y and 0.7 Å for Al", "hse06_gap_eV": 6.25, "r2scan_rvv10_gap_without_spin_orbit_coupling_eV": 5.06, "spin_orbit_coupling_included": true, "bare_ionisation_energy_eV": 7.45, "bare_electron_affinity_eV": 1.2}, "film": {"formula": "Mo3B2", "space_group": "P4/mbm", "lattice_lengths_A": [6.01, 6.01, 3.142], "face": "(201)", "cells_in_the_ending": 1, "outer_planes_before_relaxing": "Mo₂B₂, Mo₂ at 0.5 Å, Mo₂B₂ at 0.9 Å, Mo₂B₂ at 2.2 Å", "on_the_relaxed_bare_face": "each element's outermost atom lies at a depth of 0.0 Å for B and 0.3 Å for Mo", "note": "The lattice lengths are the unstrained crystal's, and the bare levels the strained film's.", "bare_work_function_eV": 4.79}, "fit": "2 cells of Mo₃B₂(201) on 1 of Y₃Al₅O₁₂(110), with [11-2] along [1-1-1], in 101.5 Å² and 320 atoms; the film is strained by −0.3% and −2.6% in the plane and +0.9% along its normal", "values": {"electron_barrier_eV": 1.78, "hole_barrier_eV": 4.47, "work_of_separation_J_per_m2": 1.85, "shortest_distance_across_A": 1.85, "interface_dipole_eV": 1.81}, "standard_errors": {}, "definitions": {"electron_barrier_eV": "The substrate's conduction edge less the Fermi level.", "hole_barrier_eV": "The Fermi level less the substrate's valence edge.", "work_of_separation_J_per_m2": "The energy to part the interface into two relaxed slabs, with the film still strained.", "shortest_distance_across_A": "The shortest distance between an atom of the substrate and one of the film.", "interface_dipole_eV": "How far joining raises the film's levels against the substrate's, from where a common vacuum level puts them."}, "search": ["the learned potential PET-MAD, with D3's dispersion, relaxed 32 placings, and has a work of separation of 2.12 J/m² for this one, against its own bare slabs", "Y₃Al₅O₁₂ ends, before relaxing and in one cell of its face, in O, YAl at 0.4 Å, O₃ at 1.0 Å, Y₂Al₂O₄ at 1.6 Å (the cut goes through a plane of O₄, and leaves it partly filled, with O)", "Mo₃B₂ ends, before relaxing and in one cell of its face, in Mo₂B₂, Mo₂ at 0.5 Å, Mo₂B₂ at 0.9 Å, Mo₂B₂ at 2.2 Å"], "other_endings": [], "bonding": "shortest distance across 1.85 Å (Mo–O, the film's atom first); contacts within 1.17 times their covalent radii and 0.7 Å of both atoms' shortest: Mo–O 8.9 per nm² at 1.85–2.42 Å, B–Al 1.0 per nm² at 2.19 Å, B–Y 3.9 per nm² at 2.56–3.07 Å, Mo–Al 3.9 per nm² at 2.76–2.90 Å, Mo–Y 1.0 per nm² at 3.52 Å", "structure": {"cell_A": [[10.375, 0.0, 0.0], [-3.458, 9.782, 0.0], [0.0, 0.0, 48.0]], "symbols": "O Y Al O O O Y Y Al Al O O O O O O O O Al Al Al Al O O O O O O O O Y Y Al Al O O O O Y Y Al Al O O O O Y Y Al Al O O O O O O O O Al Al Al Al O O O O O O O O Y Y Al Al O O O O Y Y Al Al O O O O Y Y Al Al O O O O O O O O Al Al Al Al O O O O O O O O Y Y Al Al O O O O Y Y Al Al O O O O Y Y Al Al O O O O O O O O Al Al Al Al O O O O O O O O Y Y Al Al O O O O Y Y Al Al O O O O Y Y Al Al O O O O O O O O Al Al Al Al O O O O O O O O Y Y Al Al O O O Y Al O B B Mo Mo Mo Mo Mo Mo B B B B Mo Mo Mo Mo Mo Mo B B B B Mo Mo Mo Mo Mo Mo B B B B Mo Mo Mo Mo Mo Mo B B B B Mo Mo Mo Mo Mo Mo B B B B Mo Mo Mo Mo Mo Mo B B B B Mo Mo Mo Mo Mo Mo B B B B Mo Mo Mo Mo Mo Mo B B B B Mo Mo Mo Mo Mo Mo B B B B Mo Mo Mo Mo Mo Mo B B B B Mo Mo Mo Mo Mo Mo B B B B Mo Mo Mo Mo Mo Mo B B", "substrate_atoms": 200, "positions_from_the_learned_potential_A": [[2.89, 2.3, 6.92], [6.27, 4.74, 7.27], [4.39, 2.21, 7.69], [6.03, 1.92, 7.02], [2.37, 5.06, 7.7], [-0.4, 4.88, 7.63], [1.13, 3.18, 7.79], [0.95, 6.58, 8.11], [4.17, 7.96, 8.32], [7.53, 1.71, 8.01], [9.15, 1.07, 7.92], [2.61, 8.51, 8.03], [7.46, 6.0, 8.37], [4.8, 3.78, 8.45], [4.73, 6.34, 8.26], [7.62, 3.45, 8.46], [0.26, 8.62, 8.99], [1.24, 1.22, 9.0], [10.16, 0.24, 9.21], [-1.57, 4.86, 9.05], [3.47, 4.93, 9.13], [1.76, 9.61, 9.25], [6.73, 1.01, 9.47], [5.3, 8.72, 9.38], [2.34, 3.56, 9.81], [-0.52, 6.25, 9.88], [-0.54, 3.62, 10.01], [2.37, 6.26, 9.98], [-2.57, 8.49, 10.07], [4.19, 1.4, 9.48], [6.21, 6.73, 10.11], [6.19, 3.14, 10.27], [2.49, 1.82, 10.04], [-0.86, 7.96, 10.14], [4.67, 4.9, 10.69], [7.5, 4.93, 10.71], [2.14, 9.02, 10.94], [9.82, 0.8, 10.92], [0.88, 4.87, 11.22], [7.76, 0.02, 11.36], [2.6, 7.35, 11.33], [9.49, 2.49, 11.28], [4.29, 7.56, 11.74], [7.8, 2.3, 11.75], [-0.49, 8.42, 11.86], [2.28, 1.38, 11.76], [4.28, 0.58, 12.36], [-2.61, 9.16, 12.29], [7.79, 5.51, 12.34], [4.31, 4.3, 12.3], [5.27, 2.79, 12.33], [6.8, 6.98, 12.36], [0.14, 3.12, 12.56], [1.59, 6.66, 12.56], [-0.89, 5.78, 12.7], [2.62, 4.0, 12.7], [5.65, 9.19, 13.23], [6.45, 0.59, 13.23], [6.92, 2.45, 13.39], [1.73, 2.45, 13.39], [5.19, 7.34, 13.39], [-0.0, 7.34, 13.39], [4.72, 5.48, 13.56], [7.38, 4.3, 13.56], [0.89, 8.89, 14.08], [0.84, 0.89, 14.08], [3.32, 1.77, 14.23], [-1.59, 8.01, 14.23], [8.51, 2.06, 14.39], [3.6, 7.72, 14.39], [-0.86, 4.28, 14.45], [2.59, 5.5, 14.45], [2.59, 9.17, 14.45], [9.51, 0.61, 14.45], [0.47, 6.26, 14.91], [1.26, 3.52, 14.91], [6.08, 7.16, 15.08], [6.02, 2.62, 15.08], [2.59, -0.0, 15.51], [6.05, 4.89, 15.51], [7.78, 7.34, 15.51], [4.32, 2.45, 15.51], [8.18, 5.67, 15.94], [3.92, 4.11, 15.94], [9.21, 0.08, 16.11], [2.9, 9.7, 16.11], [4.32, 7.95, 16.57], [7.78, 1.83, 16.57], [0.86, 3.06, 16.57], [0.86, 6.72, 16.57], [2.57, 6.26, 16.63], [-0.84, 3.52, 16.63], [4.02, 1.28, 16.8], [-2.29, 8.51, 16.8], [1.17, 1.36, 16.94], [0.56, 8.42, 16.94], [7.05, 3.83, 17.46], [5.05, 5.95, 17.46], [3.46, 4.89, 17.63], [5.19, -0.0, 17.63], [0.0, 0.0, 17.63], [-1.73, 4.89, 17.63], [-0.14, 5.95, 17.8], [1.87, 3.83, 17.8], [5.75, 8.42, 18.32], [6.35, 1.36, 18.32], [2.9, 8.51, 18.46], [9.21, 1.28, 18.46], [4.35, 3.52, 18.63], [7.75, 6.26, 18.63], [2.59, 1.83, 18.69], [-0.86, 7.95, 18.69], [6.05, 6.72, 18.69], [6.05, 3.06, 18.69], [-2.29, 9.7, 19.15], [4.02, 0.08, 19.15], [-1.26, 4.11, 19.32], [2.99, 5.67, 19.32], [4.32, 9.78, 19.75], [0.86, 4.89, 19.75], [-0.86, 2.45, 19.75], [2.59, 7.34, 19.75], [0.84, 2.62, 20.18], [0.89, 7.16, 20.18], [6.45, 3.52, 20.34], [5.65, 6.26, 20.34], [7.78, 5.5, 20.81], [4.32, 4.28, 20.81], [4.32, 0.61, 20.81], [-2.59, 9.17, 20.81], [-1.59, 7.72, 20.86], [3.32, 2.06, 20.86], [3.6, 8.01, 21.03], [8.51, 1.77, 21.03], [6.02, 0.89, 21.18], [6.08, 8.89, 21.18], [2.2, 4.3, 21.7], [-0.47, 5.48, 21.7], [-0.0, 7.34, 21.86], [5.19, 7.34, 21.86], [1.73, 2.45, 21.86], [6.92, 2.45, 21.86], [1.26, 0.59, 22.03], [0.47, 9.19, 22.03], [7.82, 3.99, 22.57], [4.3, 5.78, 22.54], [6.78, 6.67, 22.7], [5.33, 3.11, 22.67], [1.61, 6.99, 22.9], [0.11, 2.77, 22.92], [2.58, 9.15, 22.9], [9.5, 0.6, 22.91], [-0.84, 4.27, 22.93], [2.59, 5.53, 22.92], [7.42, 1.38, 23.42], [4.68, 8.41, 23.37], [2.62, 2.28, 23.53], [-0.88, 7.55, 23.57], [6.09, 4.85, 23.97], [2.55, 0.01, 23.93], [4.31, 2.46, 23.94], [-2.57, 7.32, 23.98], [4.67, 0.77, 24.32], [-3.03, 9.03, 24.33], [2.35, 5.02, 24.6], [-0.49, 4.86, 24.53], [1.03, 3.2, 25.06], [0.87, 6.72, 25.16], [4.31, 7.83, 24.97], [7.69, 1.88, 25.07], [9.33, 1.34, 25.53], [2.65, 8.42, 25.26], [7.53, 6.08, 25.2], [4.71, 3.56, 25.24], [4.66, 6.18, 25.34], [7.46, 3.54, 25.53], [0.16, 8.77, 26.0], [1.54, 1.06, 26.01], [-3.34, 9.58, 26.1], [-1.58, 4.93, 26.15], [3.52, 4.84, 26.13], [5.01, 0.11, 25.96], [6.57, 1.04, 26.16], [5.39, 8.55, 26.15], [2.55, 3.4, 26.67], [-0.56, 6.34, 26.71], [-0.4, 3.65, 26.73], [2.27, 5.97, 27.12], [-2.5, 8.22, 26.86], [4.32, 1.28, 27.24], [6.28, 6.62, 27.03], [5.92, 3.06, 27.26], [2.6, 1.79, 27.29], [-0.85, 7.97, 27.28], [4.77, 4.92, 27.51], [7.75, 5.0, 27.77], [9.99, 0.42, 27.86], [4.19, 9.56, 27.64], [-0.73, 2.11, 27.34], [8.0, 1.99, 28.16], [7.06, 1.58, 41.08], [2.7, 2.74, 41.08], [4.79, 1.8, 40.83], [1.73, 4.81, 40.83], [4.31, 4.37, 40.65], [2.61, 9.3, 40.64], [0.59, 2.18, 40.27], [-0.02, 8.65, 40.27], [1.67, 7.1, 40.44], [2.61, 1.1, 40.45], [5.24, 2.94, 38.94], [4.26, 8.9, 38.94], [2.91, 3.02, 38.77], [6.88, 1.29, 38.77], [2.52, 5.66, 38.53], [4.25, 0.77, 38.53], [2.17, 8.3, 38.16], [1.65, 0.23, 38.16], [-0.16, 8.39, 38.01], [0.78, 2.4, 38.01], [3.42, 4.22, 36.8], [5.91, 0.41, 36.8], [4.52, 9.18, 36.63], [5.06, 2.61, 36.63], [7.63, 2.05, 36.29], [2.44, 2.05, 36.29], [0.37, 9.6, 35.96], [-0.18, 1.5, 35.97], [-1.99, 9.68, 35.81], [2.42, 8.58, 35.81], [8.51, 0.6, 34.61], [4.1, 1.7, 34.61], [6.16, 0.69, 34.46], [3.24, 3.89, 34.46], [5.81, 3.33, 34.15], [0.63, 3.35, 34.11], [2.0, 1.11, 33.77], [1.46, 7.68, 33.77], [-0.35, 1.17, 33.63], [4.06, 0.09, 33.62], [6.69, 1.89, 32.44], [2.28, 2.99, 32.38], [4.35, 1.97, 32.24], [8.34, 0.28, 32.27], [3.97, 4.62, 31.94], [2.25, 9.52, 31.89], [0.16, 2.38, 31.63], [-0.37, 9.01, 31.59], [1.28, 7.34, 31.46], [2.28, 1.39, 31.41], [4.82, 3.15, 30.12], [3.9, 9.13, 30.18], [2.49, 3.26, 30.12], [6.54, 1.62, 30.21], [2.13, 5.91, 28.96], [3.9, 1.02, 29.61], [1.75, 8.43, 29.6], [1.3, 0.59, 29.49], [-0.55, 8.67, 29.3], [0.38, 2.74, 29.38], [0.15, 6.48, 41.08], [6.15, 7.64, 41.08], [-2.12, 6.69, 40.83], [5.19, 9.7, 40.83], [-2.61, 9.26, 40.65], [-0.85, 4.41, 40.64], [4.05, 7.07, 40.27], [6.89, 3.76, 40.27], [8.58, 2.21, 40.44], [6.07, 5.99, 40.45], [-1.68, 7.84, 38.94], [0.81, 4.01, 38.94], [6.37, 7.91, 38.77], [-0.04, 6.18, 38.77], [9.44, 0.77, 38.53], [7.71, 5.66, 38.53], [9.09, 3.41, 38.16], [5.11, 5.12, 38.16], [6.75, 3.5, 38.01], [4.24, 7.29, 38.01], [6.88, 9.11, 36.8], [-1.01, 5.3, 36.8], [1.06, 4.29, 36.63], [-1.85, 7.5, 36.63], [0.72, 6.94, 36.29], [5.9, 6.94, 36.29], [7.28, 4.7, 35.96], [3.28, 6.39, 35.97], [4.93, 4.79, 35.81], [-1.04, 3.69, 35.81], [1.6, 5.49, 34.61], [7.56, 6.6, 34.61], [-0.75, 5.58, 34.46], [6.7, 8.79, 34.46], [-1.1, 8.24, 34.11], [4.07, 8.22, 34.11], [5.46, 5.99, 33.81], [8.39, 2.79, 33.79], [3.1, 6.06, 33.63], [7.55, 4.99, 33.66], [-0.22, 6.79, 32.39], [5.72, 7.87, 32.43], [7.82, 6.88, 32.28], [1.42, 5.17, 32.24], [-2.92, 9.51, 31.9], [-1.18, 4.64, 31.9], [3.6, 7.22, 31.63], [6.57, 4.11, 31.73], [8.22, 2.48, 31.47], [5.7, 6.25, 31.5], [-2.07, 8.06, 30.07], [0.48, 4.36, 30.05], [5.95, 8.05, 30.2], [-0.34, 6.51, 30.13], [9.14, 1.04, 29.82], [7.34, 5.87, 29.79], [8.65, 3.71, 29.52], [4.74, 5.39, 29.54], [6.33, 3.78, 29.65], [3.82, 7.53, 29.33]], "relaxed_positions_A": [[2.89, 2.3, 6.92], [6.27, 4.74, 7.27], [4.39, 2.21, 7.69], [6.03, 1.92, 7.02], [2.37, 5.06, 7.7], [-0.4, 4.88, 7.63], [1.13, 3.18, 7.79], [0.95, 6.58, 8.11], [4.17, 7.96, 8.32], [7.53, 1.71, 8.01], [9.15, 1.07, 7.92], [2.61, 8.51, 8.03], [7.46, 6.0, 8.37], [4.8, 3.78, 8.45], [4.73, 6.34, 8.26], [7.62, 3.45, 8.46], [0.26, 8.62, 8.99], [1.24, 1.22, 9.0], [10.16, 0.24, 9.21], [-1.57, 4.86, 9.05], [3.47, 4.93, 9.13], [1.76, 9.61, 9.25], [6.73, 1.01, 9.47], [5.3, 8.72, 9.38], [2.34, 3.56, 9.81], [-0.52, 6.25, 9.88], [-0.54, 3.62, 10.01], [2.37, 6.26, 9.98], [-2.57, 8.49, 10.07], [4.19, 1.4, 9.48], [6.21, 6.73, 10.11], [6.19, 3.14, 10.27], [2.49, 1.82, 10.04], [-0.86, 7.96, 10.14], [4.67, 4.9, 10.69], [7.5, 4.93, 10.71], [2.14, 9.02, 10.94], [9.82, 0.8, 10.92], [0.88, 4.87, 11.22], [7.76, 0.02, 11.36], [2.6, 7.35, 11.33], [9.49, 2.49, 11.28], [4.29, 7.56, 11.74], [7.8, 2.3, 11.75], [-0.49, 8.42, 11.86], [2.28, 1.38, 11.76], [4.28, 0.58, 12.36], [-2.61, 9.16, 12.29], [7.79, 5.51, 12.34], [4.31, 4.3, 12.3], [5.27, 2.79, 12.33], [6.8, 6.98, 12.36], [0.14, 3.12, 12.56], [1.59, 6.66, 12.56], [-0.89, 5.78, 12.7], [2.62, 4.0, 12.7], [5.65, 9.19, 13.23], [6.45, 0.59, 13.23], [6.92, 2.45, 13.39], [1.73, 2.45, 13.39], [5.19, 7.34, 13.39], [0.0, 7.34, 13.39], [4.72, 5.48, 13.56], [7.38, 4.3, 13.56], [0.89, 8.89, 14.08], [0.84, 0.89, 14.08], [3.32, 1.77, 14.23], [-1.59, 8.01, 14.23], [8.51, 2.06, 14.39], [3.6, 7.72, 14.39], [-0.86, 4.28, 14.45], [2.59, 5.5, 14.45], [2.59, 9.17, 14.45], [9.51, 0.61, 14.45], [0.47, 6.26, 14.91], [1.26, 3.52, 14.91], [6.08, 7.16, 15.08], [6.02, 2.62, 15.08], [2.59, 0.0, 15.51], [6.05, 4.89, 15.51], [7.78, 7.34, 15.51], [4.32, 2.45, 15.51], [8.18, 5.67, 15.94], [3.92, 4.11, 15.94], [9.21, 0.08, 16.11], [2.9, 9.7, 16.11], [4.32, 7.95, 16.57], [7.78, 1.83, 16.57], [0.86, 3.06, 16.57], [0.86, 6.72, 16.57], [2.57, 6.26, 16.63], [-0.84, 3.52, 16.63], [4.02, 1.28, 16.8], [-2.29, 8.51, 16.8], [1.17, 1.36, 16.94], [0.56, 8.42, 16.94], [7.05, 3.83, 17.46], [5.05, 5.95, 17.46], [3.46, 4.89, 17.63], [5.19, 0.0, 17.63], [0.0, 0.0, 17.63], [-1.73, 4.89, 17.63], [-0.14, 5.95, 17.8], [1.87, 3.83, 17.8], [5.75, 8.42, 18.32], [6.35, 1.36, 18.32], [2.9, 8.51, 18.46], [9.21, 1.28, 18.46], [4.35, 3.52, 18.63], [7.75, 6.26, 18.63], [2.59, 1.83, 18.69], [-0.86, 7.95, 18.69], [6.05, 6.72, 18.69], [6.05, 3.06, 18.69], [-2.29, 9.7, 19.15], [4.02, 0.08, 19.15], [-1.26, 4.11, 19.32], [2.99, 5.67, 19.32], [4.32, 9.78, 19.75], [0.86, 4.89, 19.75], [-0.86, 2.45, 19.75], [2.59, 7.34, 19.75], [0.84, 2.62, 20.18], [0.89, 7.16, 20.18], [6.45, 3.52, 20.34], [5.65, 6.26, 20.34], [7.78, 5.5, 20.81], [4.32, 4.28, 20.81], [4.32, 0.61, 20.81], [-2.59, 9.17, 20.81], [-1.59, 7.72, 20.86], [3.32, 2.06, 20.86], [3.6, 8.01, 21.03], [8.51, 1.77, 21.03], [6.02, 0.89, 21.18], [6.08, 8.89, 21.18], [2.2, 4.3, 21.7], [-0.47, 5.48, 21.7], [0.0, 7.34, 21.86], [5.19, 7.34, 21.86], [1.73, 2.45, 21.86], [6.92, 2.45, 21.86], [1.26, 0.59, 22.03], [0.47, 9.19, 22.03], [7.83, 3.99, 22.56], [4.29, 5.78, 22.53], [6.78, 6.67, 22.7], [5.33, 3.11, 22.66], [1.6, 6.99, 22.89], [0.12, 2.78, 22.92], [2.58, 9.15, 22.92], [9.51, 0.61, 22.94], [-0.84, 4.27, 22.94], [2.6, 5.53, 22.92], [7.41, 1.39, 23.41], [4.68, 8.4, 23.37], [2.63, 2.27, 23.52], [-0.89, 7.56, 23.55], [6.1, 4.85, 23.99], [2.55, 0.0, 23.95], [4.32, 2.46, 23.94], [-2.57, 7.32, 23.98], [4.67, 0.77, 24.31], [-3.04, 9.02, 24.34], [2.36, 5.01, 24.59], [-0.48, 4.88, 24.53], [1.05, 3.2, 25.06], [0.89, 6.71, 25.19], [4.31, 7.83, 24.98], [7.68, 1.87, 25.07], [9.33, 1.34, 25.5], [2.65, 8.41, 25.25], [7.54, 6.08, 25.21], [4.72, 3.55, 25.24], [4.67, 6.17, 25.34], [7.47, 3.54, 25.54], [0.15, 8.78, 25.99], [1.53, 1.06, 25.99], [-3.36, 9.59, 26.11], [-1.56, 4.93, 26.16], [3.54, 4.83, 26.12], [5.01, 0.12, 25.95], [6.57, 1.02, 26.15], [5.38, 8.55, 26.17], [2.57, 3.39, 26.66], [-0.56, 6.35, 26.73], [-0.38, 3.64, 26.71], [2.29, 5.97, 27.06], [-2.51, 8.23, 26.87], [4.31, 1.29, 27.23], [6.3, 6.62, 27.03], [5.92, 3.04, 27.27], [2.59, 1.78, 27.29], [-0.85, 7.98, 27.29], [4.78, 4.92, 27.52], [7.79, 5.01, 27.79], [9.97, 0.44, 27.86], [4.16, 9.53, 27.67], [-0.77, 2.12, 27.33], [7.97, 1.98, 28.13], [7.05, 1.59, 41.12], [2.68, 2.75, 41.12], [4.78, 1.8, 40.87], [1.72, 4.82, 40.87], [4.29, 4.37, 40.69], [2.59, 9.31, 40.68], [0.57, 2.18, 40.31], [-0.04, 8.65, 40.31], [1.65, 7.1, 40.49], [2.59, 1.1, 40.49], [5.23, 2.95, 38.99], [4.25, 8.9, 38.98], [2.9, 3.02, 38.81], [6.87, 1.29, 38.81], [2.51, 5.66, 38.57], [4.24, 0.78, 38.57], [2.16, 8.3, 38.2], [1.64, 0.23, 38.21], [-0.18, 8.4, 38.05], [0.77, 2.4, 38.05], [3.4, 4.23, 36.84], [5.89, 0.41, 36.84], [4.51, 9.18, 36.68], [5.05, 2.62, 36.68], [7.62, 2.05, 36.34], [2.43, 2.05, 36.34], [0.35, 9.6, 36.01], [-0.19, 1.5, 36.01], [-2.0, 9.69, 35.86], [2.41, 8.58, 35.86], [8.5, 0.61, 34.65], [4.09, 1.71, 34.65], [6.15, 0.69, 34.5], [3.23, 3.9, 34.5], [5.8, 3.33, 34.2], [0.62, 3.35, 34.15], [1.99, 1.11, 33.81], [1.45, 7.69, 33.82], [-0.34, 1.17, 33.66], [4.05, 0.09, 33.66], [6.68, 1.9, 32.49], [2.27, 2.98, 32.42], [4.35, 1.97, 32.27], [8.33, 0.27, 32.32], [3.98, 4.61, 31.97], [2.26, 9.5, 31.95], [0.14, 2.37, 31.67], [-0.36, 9.03, 31.63], [1.29, 7.33, 31.54], [2.28, 1.4, 31.47], [4.81, 3.14, 30.14], [3.9, 9.11, 30.23], [2.5, 3.25, 30.17], [6.54, 1.61, 30.28], [2.17, 5.93, 28.91], [3.96, 0.97, 29.59], [1.76, 8.39, 29.66], [1.34, 0.61, 29.54], [-0.54, 8.68, 29.35], [0.38, 2.75, 29.4], [0.13, 6.48, 41.12], [6.14, 7.64, 41.12], [-2.14, 6.69, 40.87], [5.18, 9.71, 40.87], [-2.62, 9.26, 40.69], [-0.86, 4.42, 40.68], [4.03, 7.07, 40.31], [6.88, 3.76, 40.31], [8.57, 2.21, 40.49], [6.05, 6.0, 40.49], [-1.69, 7.84, 38.99], [0.79, 4.01, 38.98], [6.36, 7.91, 38.81], [-0.05, 6.18, 38.81], [9.43, 0.77, 38.57], [7.7, 5.67, 38.57], [9.08, 3.41, 38.2], [5.09, 5.12, 38.21], [6.74, 3.5, 38.05], [4.23, 7.29, 38.05], [6.86, 9.12, 36.84], [-1.02, 5.3, 36.84], [1.05, 4.29, 36.68], [-1.87, 7.51, 36.68], [0.7, 6.95, 36.34], [5.89, 6.94, 36.34], [7.27, 4.71, 36.01], [3.27, 6.39, 36.01], [4.91, 4.79, 35.86], [-1.05, 3.69, 35.86], [1.58, 5.5, 34.65], [7.55, 6.6, 34.65], [-0.77, 5.58, 34.5], [6.69, 8.79, 34.5], [-1.12, 8.25, 34.15], [4.06, 8.22, 34.16], [5.46, 5.99, 33.84], [8.38, 2.79, 33.84], [3.1, 6.06, 33.68], [7.54, 4.99, 33.7], [-0.23, 6.8, 32.43], [5.72, 7.86, 32.47], [7.82, 6.88, 32.32], [1.4, 5.17, 32.28], [-2.91, 9.51, 31.94], [-1.18, 4.63, 31.94], [3.59, 7.2, 31.69], [6.57, 4.12, 31.78], [8.22, 2.46, 31.55], [5.71, 6.24, 31.56], [-2.06, 8.06, 30.07], [0.51, 4.38, 30.03], [5.93, 8.02, 30.24], [-0.31, 6.52, 30.19], [9.14, 1.01, 29.81], [7.37, 5.85, 29.79], [8.65, 3.65, 29.59], [4.75, 5.39, 29.58], [6.33, 3.78, 29.69], [3.83, 7.51, 29.39]], "largest_force_eV_per_A": 0.038}, "notes_on_the_results": {"warnings": ["Y₃Al₅O₁₂'s bare levels, and so the dipole, are those of its partly filled plane, and may be far from a real surface's. So may the line-up, where the crystals hardly bond.", "Alone, the slab of Y₃Al₅O₁₂ has rearranged, moving an atom of O by 2.8 Å. Its bare levels are that slab's, and the work is measured against it.", "The method joins the film to the table's slab again only where under 0.5 J/m² of work is left, so this joined cell is the search's own, and may not be the lowest. A lower one would have a higher work, and could have another line-up and dipole.", "The comparison with measurements had each search's own bare slabs and joined cell, so it doesn't test a work that is found this way."]}, "run_times": ["structure search with the learned potential PET-MAD and D3 (320 atoms): 1,616 s on 16 vCPUs (AMD EPYC).", "r²SCAN+rVV10 potentials and edges of a bulk crystal in our DFT code (80 atoms): 13 s on 16 vCPUs (AMD EPYC).", "HSE06 band edges of a bulk crystal in our DFT code (80 atoms): 28 s on 60 vCPUs (AMD EPYC).", "r²SCAN+rVV10 relaxation of a slab in our DFT code, 3 runs (120 to 320 atoms): 176 to 1,589 s each on 16 vCPUs (AMD EPYC, Intel Xeon).", "r²SCAN+rVV10 single point of a slab in our DFT code (320 atoms): 1,048 s on 60 vCPUs (Intel Xeon).", "r²SCAN+rVV10 single point of a slab in our DFT code, 2 runs (120 to 200 atoms): 186 to 224 s each on 16 vCPUs (AMD EPYC, Intel Xeon).", "r²SCAN+rVV10 single point of the table's slab in our DFT code (200 atoms): 424 s on 16 vCPUs (Intel Xeon).", "HSE06 band edges of Y₃Al₅O₁₂, at listed points and over the zone, in our DFT code (80 atoms): 61 s on 16 vCPUs (AMD EPYC)."]}